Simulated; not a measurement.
{"formula": "BaPd4Si2", "space_group": "P4_2/mnm", "property": "orbital make-up of the electronic states", "method": {"name": "r²SCAN, with Löwdin's projections of the states", "program": "our DFT code", "known_error": "In our tests on 61 crystals, our DFT code and VASP agreed within 0.05 eV on a centre and 1 point on a share nine times in ten, but another choice of orbitals often changes a share by 10 to 60% of itself, and typically moves a centre by 0.1 eV, or by 0.3 for an early metal's d and 0.7 for a metal's p."}, "notes": ["Our DFT code projects the states on free atoms' orbitals, made orthogonal by Löwdin's method, and our own script averages over energy, so counts and shares are approximate.", "A shell's centre is the mean energy of the middle 80% of its filled states, over all its element's atoms, and its marks are the means around their 10% and 90% points. Its count includes its share of the bonds, so a formally empty shell has one too.", "Energies are from the Fermi level, and states are counted down to −12 eV, or −17 for Ba 5p and Si 3p. A shell may have gaps between its marks, so its centre is a mean and needn't be a level. Weight in a distant band can pull a mark far out, and the centre too.", "Densities of states are of both spins, and are converged to about 5%, except beside narrow peaks and in dips. Those at the Fermi level are averaged over about 0.1 eV, so beside a steep edge they take in its tail.", "The rest of the states lies in shells that aren't named, such as most elements' outer s, or in no orbital, as between the atoms. Most metals' empty p shells aren't projected on, so their neighbours' counts and shares take in part of that weight.", "The empty d shell of Ba is projected on for the shares, and not for the counts.", "The d shell of Ba is wide enough to take in part of the neighbours' states, so its weight at the Fermi level can be too high.", "These states are calculated without spin–orbit coupling, which would split Ba 5p."], "structure": {"cell": {"a": 8.18, "c": 3.732}, "sites": [["Ba", "2a", 0, 0, 0], ["Pd", "8i", 0.1674, 0.5848, 0], ["Si", "4f", 0.271, 0.271, 0]], "relaxed_in": "r²SCAN", "starting_structure": "a guess, made by putting other elements into a known structure and scaling its cell"}, "values": {"filled_shells": {"Ba 5p": {"electrons_per_atom": 5.9, "centre_eV": -13.14, "lower_mark_eV": -13.6, "upper_mark_eV": -10.3}, "Pd 4d": {"electrons_per_atom": 9.3, "centre_eV": -3.26, "lower_mark_eV": -5.0, "upper_mark_eV": -1.7}, "Si 3p": {"electrons_per_atom": 2.9, "centre_eV": -3.42, "lower_mark_eV": -6.2, "upper_mark_eV": -0.4}}, "states_at_the_fermi_level_per_eV_per_atom": 0.64, "mean_states_per_eV_per_atom_in_ranges_from_the_fermi_level": {"−1.5 to 0 eV": 0.45, "−0.3 to 0 eV": 0.48, "0 to 0.3 eV": 0.59, "0 to 1.5 eV": 0.44}, "shares_at_the_fermi_level_percent": {"Pd 4d": 36, "Si 3p": 36, "Ba 5d": 14, "the rest": 14}, "states_at_the_fermi_level_per_eV_per_atom_of_its_element": {"Ba 5d": 0.64, "Pd 4d": 0.41, "Si 3p": 0.8}}, "ground_state": {"method": "r²SCAN", "program": "our DFT code", "energy_above_hull_meV_per_atom": 131, "magnetic_order": "none"}, "notes_on_the_results": {"notes": ["Within 1.5 eV of the Fermi level the density of states, per eV and atom and averaged over about 0.1 eV, is highest (0.64) at the Fermi level. Within 1.5 eV of the Fermi level it is lowest (0.33) at +0.85 eV."]}, "run_times": {"this_property": ["Our DFT code, r²SCAN single point with density of states, 2 runs (14 atoms, 250 k-points, 1,152-point k-mesh for the density of states): 20 to 24 s each on 16 vCPUs (AMD EPYC).", "Of these, the runs added for the analysis of the shells (methods run: r²SCAN) used 5.3 vCPU-minutes.", "Of these, the runs added for the analysis of the Fermi level (methods run: r²SCAN) used 6.4 vCPU-minutes.", "A calculation may also rest on runs that weren't added for it."]}}